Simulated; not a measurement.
{"material": "Im-3m Fe(110) on F-43m GaP(110)", "family": "metals on semiconductors and insulators", "design": {"substrate": "GaP", "film": "Fe", "fit": 1}, "method": "One abrupt interface between two stoichiometric slabs in vacuum, at 0 K, with the film strained to the substrate. Indices are on the axes of each space group's standard setting. Each crystal was relaxed beforehand in r²SCAN+rVV10 in VASP. The learned potential PET-MAD ranked its faces and endings, and with D3 chose the arrangement, and but for magnetic metals and some other magnets set the film's thinning and inner displacements and each slab's far face, which DFT holds as they are. r²SCAN+rVV10 in our DFT code (PAW, 480 eV, dipole correction) relaxed up to 6 Å on each side of the interface, and the same atoms of each slab alone, for up to three pairs of endings. The values are those of the pair with the highest work of separation less the cost of its two cuts, which is the potential's less what the bare slabs gain in DFT. Band edges are those of the unstrained bulk crystals in HSE06, plus any spin–orbit shift from r²SCAN in VASP, lined up by the atoms' potentials in each slab's middle, and followed to the interface along any field there.", "check_against_measurements": {"summary": "The barriers were compared with published measurements on 249 pairs, whatever face was measured and with a pair's two barriers related by its measured gap, and were 0.45 eV off for electrons and 0.53 for holes (root mean square), with the largest misses on wide gaps. Their differences between two substrates under one metal beat predicting none, though for electrons only narrowly without the gaps of over 5 eV, but those between two metals on one substrate didn't: they were 0.44 eV off against 0.38, though 70% of those measured at 0.2 eV or more had the right sign. The works were compared with those of 62 pairs, mostly from liquid drops on ceramics or glass and then raised by 28% (the median by which the solid metals' calculated surface energies exceed their liquids' measured surface tensions), and were 0.76 J/m² too high on average, most of all on nitrides, SiC and diamond, and their differences were worse than predicting none (1.04 against 0.54 J/m²). The dipole is unchecked. Where two metals' barriers were calculated to differ by 0.65 eV or more, the measured difference was typically a third of that, so a ranking of metals is the calculation's, and may not hold in real contacts. The 25 electron barriers that were calculated at 0.6 eV or less, with 1.5 eV or more for holes, were 0.5 eV too low on average. About a fifth of the library was added after this comparison: most of its magnets, ordered alloys and semimetals, every crystal of over 24 atoms, and those with Pr, Nd or a noble gas. Eleven electron barriers with those metals, seven of them Cr's, were then 0.77 eV off, or 0.43 without Cr on BN, which was 2.2 eV too low. Three more were stopped unfinished.", "properties": {"electron barrier": {"bar": "missed, with an error in a change of substrate of 0.63 eV, against a bar of 0.40 and 1.31 for predicting no change", "least_change_taken_as_resolved": "0.65 eV"}, "hole barrier": {"bar": "missed, with an error in a change of substrate of 0.80 eV, against a bar of 0.40 and 1.71 for predicting no change", "least_change_taken_as_resolved": "0.8 eV"}}, "failed": {"a barrier's change between two metals on one substrate": "an error of 0.44 eV, against a bar of 0.40 and 0.38 for predicting no change", "work of separation": "an error in a change of 1.04 J/m², against a bar of 0.45 and 0.54 for predicting no change"}}, "known_limit": "Against measurements of liquid metals on crystals with a gap, this method's works of separation did worse than predicting no change. They are those of ideal, clean faces, and can be many times the measured ones, above all on diamond, SiC and nitrides. Our DFT code often warns that a k-mesh, which is shifted off Γ, lacks the crystal's symmetry. For 107 bulk crystals with that warning, the HSE06 gaps were within 0.1 eV of VASP's. Its effect on the slabs is untested.", "warnings": ["Nothing tests how far the two crystals would react in time, or whether this interface could be grown. Other faces, endings or oxygen contents can give very different values."], "substrate": {"formula": "GaP", "space_group": "F-43m", "lattice_lengths_A": [5.434, 5.434, 5.434], "face": "(110)", "cells_in_the_ending": 1, "outer_planes_before_relaxing": "GaP, GaP at 1.9 Å", "on_the_relaxed_bare_face": "each element's outermost atom lies at a depth of 0.0 Å for P and 0.6 Å for Ga", "hse06_gap_eV": 2.21, "r2scan_rvv10_gap_without_spin_orbit_coupling_eV": 1.79, "spin_orbit_coupling_included": true, "bare_ionisation_energy_eV": 5.75, "bare_electron_affinity_eV": 3.54}, "film": {"formula": "Fe", "space_group": "Im-3m", "lattice_lengths_A": [2.855, 2.855, 2.855], "face": "(110)", "cells_in_the_ending": 1, "outer_planes_before_relaxing": "Fe, Fe at 2.0 Å", "note": "The lattice lengths are the unstrained crystal's, and the bare levels the strained film's.", "bare_work_function_eV": 5.21}, "fit": "4 cells of Fe(110) on 1 of GaP(110), with [1-10] along [1-10], in 20.9 Å² and 44 atoms; the film is strained by −4.8% and −4.8% in the plane and +5.3% along its normal", "values": {"electron_barrier_eV": 1.01, "hole_barrier_eV": 1.2, "work_of_separation_J_per_m2": 2.88, "shortest_distance_across_A": 2.27, "interface_dipole_eV": 0.67}, "standard_errors": {}, "definitions": {"electron_barrier_eV": "The substrate's conduction edge less the Fermi level.", "hole_barrier_eV": "The Fermi level less the substrate's valence edge.", "work_of_separation_J_per_m2": "The energy to part the interface into two relaxed slabs, with the film still strained.", "shortest_distance_across_A": "The shortest distance between an atom of the substrate and one of the film.", "interface_dipole_eV": "How far joining raises the film's levels against the substrate's, from where a common vacuum level puts them."}, "search": ["the learned potential PET-MAD, with D3's dispersion, relaxed 32 placings, and has a work of separation of 3.35 J/m² for this one", "GaP ends, before relaxing and in one cell of its face, in GaP, GaP at 1.9 Å", "the potential has no spin, and was given Cr in place of Fe", "in the search, ferromagnetic Fe kept its bulk's structure throughout"], "other_endings": [], "bonding": "shortest distance across 2.27 Å (Fe–P, the film's atom first); contacts within 1.17 times their covalent radii and 0.7 Å of both atoms' shortest: Fe–P 19.2 per nm² at 2.27–2.64 Å, Fe–Ga 19.2 per nm² at 2.42–2.75 Å", "structure": {"cell_A": [[3.843, 0.0, 0.0], [0.0, 5.434, 0.0], [0.0, 0.0, 43.2]], "symbols": "Ga P Ga P Ga P Ga P Ga P Ga P Ga P Ga P Ga P Ga P Fe Fe Fe Fe Fe Fe Fe Fe Fe Fe Fe Fe Fe Fe Fe Fe Fe Fe Fe Fe Fe Fe Fe Fe", "substrate_atoms": 20, "positions_from_the_learned_potential_A": [[1.92, 2.34, 7.12], [3.84, 1.2, 6.52], [3.84, 0.0, 8.57], [1.92, 4.08, 8.65], [1.92, 2.7, 10.58], [3.84, 1.34, 10.54], [0.0, 0.0, 12.48], [1.92, 4.08, 12.48], [1.92, 2.72, 14.4], [0.0, 1.36, 14.4], [0.0, 0.0, 16.32], [1.92, 4.08, 16.32], [1.92, 2.72, 18.24], [0.0, 1.36, 18.24], [0.0, 5.42, 20.12], [1.92, 4.08, 20.18], [1.92, 2.72, 22.11], [0.0, 1.36, 22.03], [0.01, 0.16, 23.99], [1.92, 3.89, 24.19], [1.95, 1.34, 36.68], [1.95, 5.41, 34.56], [1.95, 1.34, 32.43], [1.95, 5.41, 30.31], [1.95, 1.34, 28.18], [1.95, 5.41, 26.05], [0.03, 2.7, 36.68], [0.03, 1.34, 34.56], [0.03, 2.7, 32.43], [0.03, 1.34, 30.31], [0.03, 2.7, 28.18], [0.03, 1.34, 26.05], [1.95, 4.06, 36.68], [1.95, 2.7, 34.56], [1.95, 4.06, 32.43], [1.95, 2.7, 30.31], [1.95, 4.06, 28.18], [1.95, 2.7, 26.05], [0.03, 5.41, 36.68], [0.03, 4.06, 34.56], [0.03, 5.41, 32.43], [0.03, 4.06, 30.31], [0.03, 5.41, 28.18], [0.03, 4.06, 26.05]], "relaxed_positions_A": [[1.92, 2.34, 7.12], [3.84, 1.2, 6.52], [3.84, 0.0, 8.57], [1.92, 4.08, 8.65], [1.92, 2.7, 10.58], [3.84, 1.34, 10.54], [0.0, 0.0, 12.48], [1.92, 4.08, 12.48], [1.92, 2.72, 14.4], [0.0, 1.36, 14.4], [0.0, 0.0, 16.32], [1.92, 4.08, 16.32], [1.92, 2.72, 18.24], [0.0, 1.36, 18.24], [0.0, 5.43, 20.17], [1.93, 4.07, 20.19], [1.93, 2.73, 22.13], [0.01, 1.37, 22.08], [0.01, 0.17, 24.06], [1.94, 3.92, 24.19], [1.95, 1.34, 36.57], [1.95, 5.42, 34.45], [1.95, 1.34, 32.32], [1.95, 5.42, 30.24], [1.95, 1.34, 28.15], [1.95, 5.46, 26.02], [0.03, 2.7, 36.57], [0.03, 1.34, 34.45], [0.03, 2.7, 32.32], [0.03, 1.34, 30.24], [0.03, 2.7, 28.15], [0.03, 1.35, 26.17], [1.95, 4.06, 36.57], [1.95, 2.7, 34.45], [1.95, 4.06, 32.32], [1.95, 2.7, 30.24], [1.95, 4.06, 28.14], [1.95, 2.64, 26.07], [0.03, 5.42, 36.57], [0.03, 4.06, 34.45], [0.03, 5.42, 32.32], [0.03, 4.06, 30.24], [0.03, 5.4, 28.15], [0.03, 3.99, 25.98]], "largest_force_eV_per_A": 0.056}, "run_times": ["structure search with the learned potential PET-MAD and D3 (44 atoms): 113 s on 16 vCPUs (AMD EPYC).", "r²SCAN+rVV10 potentials and edges of a bulk crystal in our DFT code (2 atoms): 3 s on 16 vCPUs (AMD EPYC).", "HSE06 band edges of a bulk crystal in our DFT code (2 atoms): 8 s on 16 vCPUs (Intel Xeon).", "r²SCAN+rVV10 relaxation of a slab in our DFT code, 3 runs (20 to 44 atoms): 16 to 310 s each on 16 vCPUs (AMD EPYC, Intel Xeon).", "r²SCAN+rVV10 single point of a slab in our DFT code, 3 runs (20 to 44 atoms): 17 to 347 s each on 16 vCPUs (AMD EPYC, Intel Xeon)."]}